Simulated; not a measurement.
{"property": "local vibrational modes of a defect", "host": "tetragonal SrTiO₃", "formula": "SrTiO3", "defect": "Na on a site of Sr paired with an interstitial H", "symbol": "Na_Sr–H_i", "charge": "0", "space_group_of_the_host": "I4/mcm", "series": ["Local modes of an interstitial H paired with another defect, in tetragonal SrTiO₃", "Local modes of Na_Sr–H_i in tetragonal SrTiO₃, by charge", "Local modes of Na_Sr–H_i(0) across hosts"], "method": "Every value is calculated by DFT, and not measured, in the plane-wave PAW program VASP 6.6.1, and is in the meta-GGA r²SCAN unless it's under another method's name. The cell has 70 sites, on the lattice of r²SCAN in our DFT code, with one mean-value k-point, a cutoff of 500 eV and the PAW files H_GW, Na_pv, O_GW_new, Sr_sv_GW and Ti_sv_GW. Each run began with a rough one in PBEsol. The form and spin that it starts from were the lowest at this charge in HSE06, in a search of many sites, shapes and spins in our DFT code, on an earlier build, in which this charge is stable for some Fermi levels. That leaves out states whose carrier spreads into the host's bands. Such a search misses a lower form in about 4% of cases. r²SCAN relaxed that start, and moved the light atom (H#1) by ±0.02 Å along three axes. The other force constants began as the perfect supercell's in r²SCAN, with guessed springs for new bonds. Those that a local mode needs were then calculated, by further moves along it, until at least 95% of it lay along calculated moves. That analysis is by our own code. To compare methods, the screened hybrid HSE06 and the GGAs PBEsol and RPBE were each set to relax the defect in that cell, and to move it there along the highest of those modes, up to three (only the highest of a degenerate set), allowing for a small change in their shape. All keep that one lattice. Each method's own would change its values. A stretch's anharmonic levels solve Schrödinger's equation on r²SCAN's curve along that mode alone. That leaves out its coupling to bends, rotation and the neighbours' own motion, which matters most for H between two atoms or in a strong hydrogen bond. There is no dispersion term, spin–orbit coupling, temperature or zero-point expansion of the lattice.", "lab_check": "For modes of H, r²SCAN passed a check against 43 measured lines, mostly stretches, in Si, Ge, III–V and II–VI compounds and oxides. Taking the anharmonic fundamental where one is given, it was 3.3% off on average and 12% at worst, and its changes between defects in one host were 15% off, with the right sign in all 61 that were over 3%. Ten of those stretches have only a harmonic value, which was 5% too high on average. With the same anharmonic shifts, HSE06 was about 4% off (mostly too high), PBEsol 6% (mostly too low) and RPBE 3%. Over both H and heavier atoms, 45 isotope shifts were 4.6% off. Most of the measured lines were read in abstracts, reviews and tables, and no mode in a gap of the host's bands was among them.", "known_error": "In 95 defects in oxides, nitrides and other crystals with wide gaps, a cell of about twice this size changed local modes by 0.5% on average and 2.6% at most, but for one that relaxed otherwise. A 2×2×2 k-mesh changed those of about 120 defects by 0.2% on average and 3% at most. Harder PAW files at 950 eV changed 115 defects' modes by 0.5% on average and 7% at most. Moving every atom changed three defects' by at most 0.2%. A mode near a band's edge can count as local in one cell and not in another, and one can be missed if it's weakly localised, above all in a gap, or if it lies mostly on a displaced neighbour. Under 1,000 cm⁻¹ HSE06's values, which come from its forces, are now and then rough. ", "definitions": "A local mode here lies outside the perfect crystal's phonon bands (over 1% above their top, or in a gap and 2.5% clear of them), and has at least 30% of its kinetic energy on the light atoms and their neighbours. The defect's other atoms may have modes of their own, which are given apart, and only where they were calculated and lie over 2% above the bands. The point group is that of the atoms within about 3 Å of the defect, to 0.05 Å. Modes that it makes degenerate are given as one, at their mean, since the cell's shape and its k-points can split them, and can lower the point group too. Wavenumbers are harmonic unless they're called anharmonic, and are for each element's commonest isotope. Whether a mode shows in infrared absorption or Raman scattering isn't calculated. A light atom's force constants and own wavenumbers are with every other atom held, along its three principal axes, and aren't lines of a spectrum. Its quartiles are those of the wavenumbers among which its kinetic energy along that axis is shared once all atoms move. Inside the host's bands these are rough, since they rest mostly on the perfect crystal's force constants, and are no sharp lines. A small v is a vacancy.", "notes": ["In r²SCAN the perfect supercell has unstable modes, down to 100i cm⁻¹, so the host may itself distort about the defect.", "In its shape's description a list of an atom's neighbours stops at twelve, so more can lie within its range of lengths."], "structure_in_r²SCAN": {"shape": "One Na lies 0.51 Å from a 12-fold site of Sr, with 1 H at 2.24 Å, 9 O at 2.44 to 3.12 Å and 2 Ti at 3.02 to 3.07 Å. One H lies between the sites, with 1 O at 0.96 Å. Those two atoms are 2.24 Å apart.", "point_group": "C1, but within 0.15 Å of Cs", "atoms_Å": {"H#1": "0.000 0.000 0.000", "O#2": "0.668 0.646 -0.255", "Na#3": "-0.715 -0.751 1.982", "Sr#4": "-0.600 -0.637 -2.444", "O#5": "-2.029 0.816 -0.479"}, "largest_force_left_eV/Å": 0.005}, "electrons_in_r²SCAN": {"net_spin_μB": 0, "least_gap_within_one_spin_at_the_k_point_eV": 2.76, "energies_of_other_net_spins_above_it_unrelaxed_eV": {"2 μB": 2.75}}, "top_of_the_host's_phonon_bands_in_r²SCAN": "837 cm⁻¹, from the force constants of a perfect cell of 130 sites. Those lack the long-range field of the longest longitudinal optical waves, which may lie higher, or in a gap. Without that field a gap among the optical bands can also close, and a mode in it then isn't listed.", "local_modes": [{"r²SCAN_wavenumber_cm⁻¹": 3744, "degeneracy": 1, "lies": "348% above the host's phonon bands", "motion": "It mainly stretches O#2–H#1.", "shares_of_its_kinetic_energy": {"H#1": 0.94, "O#2": 0.06}, "moves_for_a_longest_of_1": {"H#1": "-0.69 -0.67 0.28", "O#2": "0.04 0.04 -0.02"}, "changes_of_bonds_with_those_moves": {"H#1–O#2": 1.06, "H#1–Na#3": -0.7}, "direction_of_H#1's_move": "74° from the c axis", "isotopes_in_r²SCAN": [{"change": "D in place of H at H#1", "wavenumber_cm⁻¹": 2723, "shift_cm⁻¹": -1021.5, "ratio_of_H's_to_D's": 1.375}, {"change": "¹⁸O in place of ¹⁶O at O#2", "wavenumber_cm⁻¹": 3733, "shift_cm⁻¹": -11.8}], "anharmonic_in_r²SCAN": {"fundamental_cm⁻¹": 3588, "change_from_the_harmonic_%": -4.2, "first_overtone_cm⁻¹": 7014, "fundamental_with_D_cm⁻¹": 2641, "ratio_of_H's_to_D's": 1.359, "change_in_O#2–H#1_in_Å_and_energy_in_eV": ["-0.248 2.955", "-0.124 0.512", "0.000 0.000", "0.124 0.286", "0.248 0.890", "0.372 1.583"]}, "by_method_cm⁻¹": {"r²SCAN": 3744, "HSE06": 3820, "PBEsol": 3584, "RPBE": 3677}, "methods'_range_as_%_of_their_mean": 6.4}], "light_atoms_in_r²SCAN": [{"atom": "H#1", "neighbours_Å": {"O#2": 0.964, "Na#3": 2.237, "Sr#4": 2.596}, "nearest_N_O_or_F_that_it_faces": "O#5, at 2.24 Å from it and 2.71 Å from O#2, with an angle of 109° at the H", "principal_axes": [{"axis": "-0.69 -0.67 0.28", "force_constant_eV/Å²": 49.0, "own_wavenumber_cm⁻¹": 3638, "quartiles_cm⁻¹": [3740, 3740, 3740]}, {"axis": "0.21 0.19 0.96", "force_constant_eV/Å²": 2.08, "own_wavenumber_cm⁻¹": 750, "quartiles_cm⁻¹": [760, 760, 760]}, {"axis": "-0.69 0.72 0.01", "force_constant_eV/Å²": 1.52, "own_wavenumber_cm⁻¹": 640, "quartiles_cm⁻¹": [670, 670, 670]}], "harmonic_zero_point_energy_saved_by_D_meV": 88}], "bonds_by_method_Å": {"H#1–O#2": {"r²SCAN": 0.964, "HSE06": 0.96, "PBEsol": 0.978, "RPBE": 0.969}, "H#1···O#5": {"r²SCAN": 2.238, "HSE06": 2.238, "PBEsol": 2.209, "RPBE": 2.217}}, "host_crystal": {"primitive_cell_Å": ["-5.5178 0.0000 0.0000", "0.0000 -5.5178 0.0000", "2.7589 2.7589 3.9129"], "supercell_matrices": {"70 sites": [[0, -1, 1], [2, 0, 1], [1, 2, 2]]}}, "run_times": ["r²SCAN relaxation, force constants and local modes, in VASP, in the small cell (71 atoms): 3,620 s on 16 vCPUs (AMD EPYC).", "HSE06 relaxation and displacements, in VASP, in the small cell (71 atoms): 4,702 s on 32 vCPUs (AMD EPYC).", "PBEsol relaxation and displacements, in VASP, in the small cell (71 atoms): 785 s on 16 vCPUs (AMD EPYC).", "RPBE relaxation and displacements, in VASP, in the small cell (71 atoms): 799 s on 16 vCPUs (Intel Xeon).", "r²SCAN single point at another spin, in VASP, in the small cell (71 atoms): 526 s on 16 vCPUs (AMD EPYC)."]}